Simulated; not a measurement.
{"material": "C2/m TaAs₂(100) on P-3m1 La₂O₂S(0001)", "family": "metals on semiconductors and insulators", "design": {"substrate": "La2O2S", "film": "TaAs2", "fit": 1}, "method": "One abrupt interface between two stoichiometric slabs in vacuum, at 0 K, with the film strained to the substrate. Indices are on the axes of each space group's standard setting. Each crystal was relaxed beforehand in r²SCAN+rVV10 in VASP. The learned potential PET-MAD ranked its faces and endings, and with D3 chose the arrangement, and but for magnetic metals and some other magnets set the film's thinning and inner displacements and each slab's far face, which DFT holds as they are. r²SCAN+rVV10 in our DFT code (PAW, 480 eV, dipole correction) relaxed up to 6 Å on each side of the interface, and the same atoms of each slab alone, for up to three pairs of endings. The values are those of the pair with the highest work of separation less the cost of its two cuts, which is the potential's less what the bare slabs gain in DFT. Band edges are those of the unstrained bulk crystals in HSE06, plus any spin–orbit shift from r²SCAN in VASP, lined up by the atoms' potentials in each slab's middle, and followed to the interface along any field there.", "check_against_measurements": {"summary": "The barriers were compared with published measurements on 249 pairs, whatever face was measured and with a pair's two barriers related by its measured gap, and were 0.45 eV off for electrons and 0.53 for holes (root mean square), with the largest misses on wide gaps. Their differences between two substrates under one metal beat predicting none, though for electrons only narrowly without the gaps of over 5 eV, but those between two metals on one substrate didn't: they were 0.44 eV off against 0.38, though 70% of those measured at 0.2 eV or more had the right sign. The works were compared with those of 62 pairs, mostly from liquid drops on ceramics or glass and then raised by 28% (the median by which the solid metals' calculated surface energies exceed their liquids' measured surface tensions), and were 0.76 J/m² too high on average, most of all on nitrides, SiC and diamond, and their differences were worse than predicting none (1.04 against 0.54 J/m²). The dipole is unchecked. Where two metals' barriers were calculated to differ by 0.65 eV or more, the measured difference was typically a third of that, so a ranking of metals is the calculation's, and may not hold in real contacts. The 25 electron barriers that were calculated at 0.6 eV or less, with 1.5 eV or more for holes, were 0.5 eV too low on average. About a fifth of the library was added after this comparison: most of its magnets, ordered alloys and semimetals, every crystal of over 24 atoms, and those with Pr, Nd or a noble gas. Eleven electron barriers with those metals, seven of them Cr's, were then 0.77 eV off, or 0.43 without Cr on BN, which was 2.2 eV too low. Three more were stopped unfinished.", "properties": {"electron barrier": {"bar": "missed, with an error in a change of substrate of 0.63 eV, against a bar of 0.40 and 1.31 for predicting no change", "least_change_taken_as_resolved": "0.65 eV"}, "hole barrier": {"bar": "missed, with an error in a change of substrate of 0.80 eV, against a bar of 0.40 and 1.71 for predicting no change", "least_change_taken_as_resolved": "0.8 eV"}}, "failed": {"a barrier's change between two metals on one substrate": "an error of 0.44 eV, against a bar of 0.40 and 0.38 for predicting no change", "work of separation": "an error in a change of 1.04 J/m², against a bar of 0.45 and 0.54 for predicting no change"}}, "known_limit": "Against measurements of liquid metals on crystals with a gap, this method's works of separation did worse than predicting no change. They are those of ideal, clean faces, and can be many times the measured ones, above all on diamond, SiC and nitrides.", "warnings": ["Nothing tests how far the two crystals would react in time, or whether this interface could be grown. Other faces, endings or oxygen contents can give very different values."], "caution": "Some of these results are doubtful; see the notes after them.", "substrate": {"formula": "La2O2S", "space_group": "P-3m1", "lattice_lengths_A": [4.042, 4.042, 6.931], "face": "(0001)", "cells_in_the_ending": 1, "outer_planes_before_relaxing": "O, La at 0.6 Å, S at 2.6 Å", "on_the_relaxed_bare_face": "each element's outermost atom lies at a depth of 0.0 Å for O, 0.6 Å for La and 2.5 Å for S", "hse06_gap_eV": 4.08, "r2scan_rvv10_gap_without_spin_orbit_coupling_eV": 3.34, "spin_orbit_coupling_included": true, "bare_ionisation_energy_eV": 5.58, "bare_electron_affinity_eV": 1.5}, "film": {"formula": "TaAs2", "space_group": "C2/m", "lattice_lengths_A": [9.348, 3.406, 7.78], "face": "(100)", "cells_in_the_ending": 1, "outer_planes_before_relaxing": "As, TaAs at 0.4 Å, TaAs at 2.1 Å, As at 2.5 Å", "on_the_relaxed_bare_face": "each element's outermost atom lies at a depth of 0.0 Å for As and 0.6 Å for Ta", "note": "The lattice lengths are the unstrained crystal's, and the bare levels the strained film's.", "bare_work_function_eV": 4.99}, "fit": "2 cells of TaAs₂(100) on 4 of La₂O₂S(0001), with [010] along [1-100], in 56.6 Å² and 96 atoms; the film is strained by +3.9% and +2.8% in the plane and −1.7% along its normal", "values": {"electron_barrier_eV": 1.48, "hole_barrier_eV": 2.6, "work_of_separation_J_per_m2": 1.36, "shortest_distance_across_A": 1.92, "interface_dipole_eV": 2.02}, "standard_errors": {}, "definitions": {"electron_barrier_eV": "The substrate's conduction edge less the Fermi level.", "hole_barrier_eV": "The Fermi level less the substrate's valence edge.", "work_of_separation_J_per_m2": "The energy to part the interface into two relaxed slabs, with the film still strained.", "shortest_distance_across_A": "The shortest distance between an atom of the substrate and one of the film.", "interface_dipole_eV": "How far joining raises the film's levels against the substrate's, from where a common vacuum level puts them."}, "search": ["the learned potential PET-MAD, with D3's dispersion, relaxed 32 placings, and has a work of separation of 1.64 J/m² for this one", "La₂O₂S ends, before relaxing and in one cell of its face, in O, La at 0.6 Å, S at 2.6 Å", "TaAs₂ ends, before relaxing and in one cell of its face, in As, TaAs at 0.4 Å, TaAs at 2.1 Å, As at 2.5 Å"], "other_endings": [], "bonding": "shortest distance across 1.92 Å (Ta–O, the film's atom first); contacts within 1.17 times their covalent radii and 0.7 Å of both atoms' shortest: Ta–O 3.5 per nm² at 1.92–1.96 Å, As–La 12.4 per nm² at 2.97–3.38 Å", "structure": {"cell_A": [[0.0, 7.002, 0.0], [-8.085, 0.0, 0.0], [0.0, 0.0, 44.8]], "symbols": "O La S La O O La S La O O La S La O O La S La O O La S La O O La S La O O La S La O O La S La O O La S La O O La S La O O La S La O O La S La O As As Ta Ta As As As As Ta Ta As As As As Ta Ta As As As As Ta Ta As As As As Ta Ta As As As As Ta Ta As As", "substrate_atoms": 60, "positions_from_the_learned_potential_A": [[-4.05, 2.33, 6.81], [-2.03, 1.16, 7.38], [-4.05, 0.0, 9.34], [-4.05, 2.33, 11.3], [-2.02, 1.17, 11.93], [-4.04, 2.33, 13.71], [-2.02, 1.17, 14.35], [-4.04, 0.0, 16.29], [-4.04, 2.33, 18.23], [-2.02, 1.17, 18.86], [-4.04, 2.33, 20.64], [-2.03, 1.16, 21.27], [-3.93, 0.03, 23.24], [-4.16, 2.47, 25.3], [-0.53, 0.4, 26.26], [-6.07, 5.83, 6.81], [-4.05, 4.66, 7.38], [-6.07, 3.5, 9.34], [-6.07, 5.83, 11.3], [-4.04, 4.67, 11.93], [-6.06, 5.83, 13.71], [-4.04, 4.67, 14.35], [-6.06, 3.5, 16.29], [-6.06, 5.83, 18.23], [-4.04, 4.67, 18.86], [-6.06, 5.83, 20.64], [-4.03, 4.68, 21.27], [-6.08, 3.57, 23.16], [-6.12, 5.93, 25.04], [-4.22, 4.74, 25.52], [-0.01, 2.33, 6.81], [-6.07, 1.16, 7.38], [-0.0, 0.0, 9.34], [-0.01, 2.33, 11.3], [-6.06, 1.17, 11.93], [-0.0, 2.33, 13.71], [-6.06, 1.17, 14.35], [0.0, 0.0, 16.29], [-0.0, 2.33, 18.23], [-6.06, 1.17, 18.86], [-0.0, 2.33, 20.64], [-6.06, 1.17, 21.27], [-0.1, 6.94, 23.15], [-7.92, 2.27, 25.01], [-5.96, 1.18, 25.22], [-2.03, 5.83, 6.81], [-0.01, 4.66, 7.38], [-2.03, 3.5, 9.34], [-2.03, 5.83, 11.3], [-0.0, 4.67, 11.93], [-2.02, 5.83, 13.71], [-0.0, 4.67, 14.35], [-2.02, 3.5, 16.29], [-2.02, 5.83, 18.23], [-0.0, 4.67, 18.86], [-2.02, 5.83, 20.64], [-0.02, 4.66, 21.25], [-2.02, 3.45, 23.33], [-2.15, 5.74, 25.33], [-0.25, 4.43, 26.1], [-1.16, 0.67, 37.99], [-4.69, 5.92, 37.72], [-7.42, 5.93, 37.46], [-3.35, 4.18, 36.17], [-6.08, 0.68, 35.99], [-1.24, 5.93, 35.59], [-3.82, 5.93, 34.12], [-7.05, 0.68, 33.69], [-1.72, 0.68, 33.59], [-5.78, 5.93, 32.17], [-0.44, 5.92, 32.0], [-3.66, 0.68, 31.63], [-6.28, 0.66, 30.17], [-1.41, 5.92, 29.73], [-4.14, 5.92, 29.64], [-0.12, 4.24, 28.07], [-3.15, 0.63, 27.84], [-6.26, 5.97, 28.0], [-1.16, 4.17, 37.99], [-4.69, 2.42, 37.72], [-7.42, 2.43, 37.46], [-3.35, 0.68, 36.17], [-6.08, 4.18, 35.99], [-1.24, 2.43, 35.59], [-3.82, 2.43, 34.12], [-7.05, 4.18, 33.69], [-1.72, 4.18, 33.59], [-5.77, 2.43, 32.17], [-0.46, 2.45, 31.98], [-3.68, 4.16, 31.65], [-6.24, 4.16, 30.13], [-1.45, 2.46, 29.63], [-4.19, 2.4, 29.57], [-0.21, 0.64, 28.13], [-2.94, 4.13, 28.04], [-6.36, 2.44, 27.85]], "relaxed_positions_A": [[-4.05, 2.33, 6.81], [-2.03, 1.16, 7.38], [-4.05, 0.0, 9.34], [-4.05, 2.33, 11.3], [-2.02, 1.17, 11.93], [-4.04, 2.33, 13.71], [-2.02, 1.17, 14.35], [-4.04, 0.0, 16.29], [-4.04, 2.33, 18.23], [-2.02, 1.17, 18.86], [-4.04, 2.33, 20.64], [-2.03, 1.16, 21.28], [-3.93, 0.04, 23.23], [-4.17, 2.47, 25.31], [-0.47, 0.39, 26.31], [-6.07, 5.83, 6.81], [-4.05, 4.66, 7.38], [-6.07, 3.5, 9.34], [-6.07, 5.83, 11.3], [-4.04, 4.67, 11.93], [-6.06, 5.83, 13.71], [-4.04, 4.67, 14.35], [-6.06, 3.5, 16.29], [-6.06, 5.83, 18.23], [-4.04, 4.67, 18.86], [-6.06, 5.83, 20.64], [-4.03, 4.68, 21.29], [-6.1, 3.58, 23.16], [-6.13, 5.94, 25.05], [-4.21, 4.76, 25.46], [-0.01, 2.33, 6.81], [-6.07, 1.16, 7.38], [-0.0, 0.0, 9.34], [-0.01, 2.33, 11.3], [-6.06, 1.17, 11.93], [0.0, 2.33, 13.71], [-6.06, 1.17, 14.35], [0.0, 0.0, 16.29], [0.0, 2.33, 18.23], [-6.06, 1.17, 18.86], [0.0, 2.33, 20.64], [-6.06, 1.17, 21.28], [-0.12, 6.93, 23.17], [-7.94, 2.25, 25.01], [-5.98, 1.19, 25.17], [-2.03, 5.83, 6.81], [-0.01, 4.66, 7.38], [-2.03, 3.5, 9.34], [-2.03, 5.83, 11.3], [0.0, 4.67, 11.93], [-2.02, 5.83, 13.71], [0.0, 4.67, 14.35], [-2.02, 3.5, 16.29], [-2.02, 5.83, 18.23], [0.0, 4.67, 18.86], [-2.02, 5.83, 20.64], [-0.01, 4.67, 21.26], [-2.01, 3.46, 23.33], [-2.14, 5.74, 25.33], [-0.25, 4.4, 26.18], [-1.06, 0.62, 38.04], [-4.59, 5.87, 37.76], [-7.32, 5.88, 37.5], [-3.25, 4.13, 36.21], [-5.98, 0.62, 36.03], [-1.14, 5.88, 35.64], [-3.72, 5.88, 34.16], [-6.95, 0.63, 33.74], [-1.62, 0.63, 33.63], [-5.68, 5.88, 32.2], [-0.36, 5.87, 32.02], [-3.6, 0.63, 31.67], [-6.18, 0.61, 30.18], [-1.36, 5.88, 29.73], [-4.08, 5.87, 29.66], [-0.03, 4.18, 28.11], [-3.12, 0.6, 27.83], [-6.17, 5.95, 28.02], [-1.06, 4.12, 38.04], [-4.59, 2.37, 37.76], [-7.32, 2.38, 37.5], [-3.25, 0.62, 36.21], [-5.98, 4.13, 36.03], [-1.14, 2.38, 35.64], [-3.72, 2.38, 34.16], [-6.95, 4.13, 33.74], [-1.62, 4.13, 33.63], [-5.68, 2.38, 32.19], [-0.37, 2.39, 32.02], [-3.59, 4.11, 31.68], [-6.13, 4.12, 30.15], [-1.39, 2.43, 29.68], [-4.1, 2.35, 29.62], [-0.15, 0.62, 28.19], [-2.94, 4.07, 28.02], [-6.25, 2.41, 27.85]], "largest_force_eV_per_A": 0.019}, "notes_on_the_results": {"warnings": ["TaAs₂ has few states at its Fermi level, which its faces, strain or doping can therefore move, and it's calculated without spin–orbit coupling.", "The joined cell has rearranged, moving an atom of O in La₂O₂S by 1.8 Å, and another search could end elsewhere."]}, "run_times": ["structure search with the learned potential PET-MAD and D3 (96 atoms): 197 s on 16 vCPUs (AMD EPYC).", "r²SCAN+rVV10 potentials and edges of a bulk crystal in our DFT code (5 atoms): 5 s on 16 vCPUs (AMD EPYC).", "HSE06 band edges of a bulk crystal in our DFT code (5 atoms): 8 s on 16 vCPUs (AMD EPYC).", "r²SCAN+rVV10 relaxation of a slab in our DFT code, 3 runs (36 to 96 atoms): 31 to 322 s each on 16 vCPUs (AMD EPYC, Intel Xeon).", "r²SCAN+rVV10 single point of a slab in our DFT code (96 atoms): 218 s on 60 vCPUs (AMD EPYC).", "r²SCAN+rVV10 single point of a slab in our DFT code, 2 runs (36 to 60 atoms): 111 to 208 s each on 16 vCPUs (AMD EPYC, Intel Xeon)."]}